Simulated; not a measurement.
{"material": "Fd-3m Si(110) on I-42d CuGaSe₂(110)", "family": "junctions of semiconductors and insulators", "design": {"substrate": "CuGaSe2", "film": "Si", "fit": 1}, "method": "One abrupt interface between two stoichiometric slabs in vacuum, at 0 K, with the film strained to the substrate. Indices are on the axes of each space group's standard setting. Each crystal was relaxed beforehand in r²SCAN+rVV10 in VASP. The learned potential PET-MAD ranked its faces and endings, and with D3 chose the arrangement, and but for magnetic metals and some other magnets set the film's thinning and inner displacements and each slab's far face, which DFT holds as they are. r²SCAN+rVV10 in our DFT code (PAW, 480 eV, dipole correction) relaxed up to 6 Å on each side of the interface, and the same atoms of each slab alone, for up to three pairs of endings. The values are those of the pair with the highest work of separation less the cost of its two cuts, which is the potential's less what the bare slabs gain in DFT. Band edges are those of the unstrained bulk crystals in HSE06, plus any spin–orbit shift from r²SCAN in VASP, lined up by the atoms' potentials in each slab's middle, and followed to the interface along any field there.", "check_against_measurements": {"summary": "The valence offsets were compared with published measurements on 103 pairs, whatever face was measured, and the conduction offsets on 40, many of them derived from measured gaps. They were 0.91 and 0.93 eV off (root mean square). Half of the valence offsets were within 0.38 eV, but 19 missed by over 1 eV, and the worst by 3.9 eV. Sorted afterwards, those with a face that is said to be made neutral by a partly filled plane, or with a warning of a field, did no better than predicting no change, and those with a gap of over 6 eV were about 1.2 eV off. The work and the dipole are unchecked. About a fifth of the library was added after this comparison: most of its magnets, ordered alloys and semimetals, every crystal of over 24 atoms, and those with Pr, Nd or a noble gas.", "properties": {"valence offset": {"bar": "missed, with a mean error in a change of 0.92 eV, against a bar of 0.35 and 1.76 for predicting no change", "least_change_taken_as_resolved": "0.95 eV"}, "conduction offset": {"bar": "missed, with a mean error in a change of 0.70 eV, against a bar of 0.35 and 1.42 for predicting no change", "least_change_taken_as_resolved": "0.95 eV"}}}, "known_limit": "Our DFT code often warns that a k-mesh, which is shifted off Γ, lacks the crystal's symmetry. For 107 bulk crystals with that warning, the HSE06 gaps were within 0.1 eV of VASP's. Its effect on the slabs is untested.", "warnings": ["Nothing tests how far the two crystals would react in time, or whether this interface could be grown. Other faces, endings or oxygen contents can give very different values."], "caution": "Some of these results are doubtful; see the notes after them.", "substrate": {"formula": "CuGaSe2", "space_group": "I-42d", "lattice_lengths_A": [5.594, 5.594, 11.04], "face": "(110)", "cells_in_the_ending": 1, "outer_planes_before_relaxing": "CuGaSe₂, CuGaSe₂ at 2.0 Å", "on_the_relaxed_bare_face": "each element's outermost atom lies at a depth of 0.0 Å for Se, 0.9 Å for Ga and 0.9 Å for Cu", "hse06_gap_eV": 1.36, "r2scan_rvv10_gap_without_spin_orbit_coupling_eV": 0.59, "spin_orbit_coupling_included": true, "bare_ionisation_energy_eV": 5.59, "bare_electron_affinity_eV": 4.23}, "film": {"formula": "Si", "space_group": "Fd-3m", "lattice_lengths_A": [5.431, 5.431, 5.431], "face": "(110)", "cells_in_the_ending": 1, "outer_planes_before_relaxing": "Si₂, Si₂ at 1.9 Å", "note": "The lattice lengths are the unstrained crystal's, and the bare levels the strained film's.", "hse06_gap_eV": 1.12, "r2scan_rvv10_gap_without_spin_orbit_coupling_eV": 0.72, "spin_orbit_coupling_included": false, "bare_ionisation_energy_eV": 5.67, "bare_electron_affinity_eV": 4.55}, "fit": "2 cells of Si(110) on 1 of CuGaSe₂(110), with [1-12] along [1-11], in 43.7 Å² and 100 atoms; the film is strained by +3.0% and +1.6% in the plane and −0.9% along its normal", "values": {"valence_offset_eV": 0.19, "conduction_offset_eV": -0.06, "work_of_separation_J_per_m2": 1.99, "shortest_distance_across_A": 2.25, "interface_dipole_eV": 0.27, "alignment": "between types I and II, as the two conduction edges are nearly level"}, "standard_errors": {}, "definitions": {"valence_offset_eV": "The film's valence edge less the substrate's.", "conduction_offset_eV": "The film's conduction edge less the substrate's.", "work_of_separation_J_per_m2": "The energy to part the interface into two relaxed slabs, with the film still strained.", "shortest_distance_across_A": "The shortest distance between an atom of the substrate and one of the film.", "interface_dipole_eV": "How far joining raises the film's levels against the substrate's, from where a common vacuum level puts them."}, "search": ["the learned potential PET-MAD, with D3's dispersion, relaxed 32 placings, and has a work of separation of 2.00 J/m² for this one", "CuGaSe₂ ends, before relaxing and in one cell of its face, in CuGaSe₂, CuGaSe₂ at 2.0 Å", "Si ends, before relaxing and in one cell of its face, in Si₂, Si₂ at 1.9 Å", "the far face of Si, away from the interface, is capped with hydrogen, which the count of atoms includes"], "other_endings": [], "bonding": "shortest distance across 2.25 Å (Si–Cu, the film's atom first); contacts within 1.17 times their covalent radii and 0.7 Å of both atoms' shortest: Si–Cu 2.3 per nm² at 2.25 Å, Si–Se 4.6 per nm² at 2.38–2.42 Å, Si–Ga 2.3 per nm² at 2.40 Å", "structure": {"cell_A": [[6.791, 0.0, 0.0], [-2.183, 6.431, 0.0], [0.0, 0.0, 60.48]], "symbols": "Se Cu Ga Se Se Cu Ga Se Se Cu Ga Se Se Cu Ga Se Se Cu Ga Se Se Cu Ga Se Se Cu Ga Se Se Cu Ga Se Se Cu Ga Se Se Cu Ga Se Se Cu Ga Se Se Cu Ga Se Si Si Si Si Si Si Si Si Si Si Si Si Si Si Si Si Si Si Si Si Si Si Si Si H H Si Si Si Si Si Si Si Si Si Si Si Si Si Si Si Si Si Si Si Si Si Si Si Si H H", "substrate_atoms": 48, "positions_from_the_learned_potential_A": [[-1.15, 5.7, 7.51], [5.3, 3.41, 8.11], [3.08, 0.39, 8.09], [3.39, 2.47, 7.17], [0.1, 2.42, 9.52], [2.5, 3.03, 9.31], [6.72, 0.0, 9.51], [2.31, 5.52, 9.52], [3.44, 2.4, 11.45], [1.21, 6.42, 11.46], [-1.07, 3.23, 11.48], [-1.07, 5.65, 11.5], [2.34, 5.64, 13.44], [6.79, 0.0, 13.46], [2.3, 3.22, 13.46], [0.02, 2.4, 13.47], [-1.07, 5.61, 15.42], [5.7, 3.22, 15.43], [3.4, 0.0, 15.43], [3.43, 2.42, 15.45], [0.04, 2.42, 17.4], [2.3, 3.22, 17.41], [6.79, 0.0, 17.41], [2.33, 5.61, 17.43], [3.42, 2.4, 19.37], [3.4, 0.0, 19.39], [5.7, 3.22, 19.39], [-1.05, 5.64, 19.41], [2.34, 5.64, 21.35], [6.79, 0.0, 21.37], [2.3, 3.22, 21.37], [0.02, 2.4, 21.38], [-1.07, 5.61, 23.33], [5.7, 3.22, 23.35], [3.4, 0.0, 23.35], [3.43, 2.42, 23.36], [0.03, 2.42, 25.33], [2.28, 3.23, 25.29], [4.6, 6.42, 25.31], [2.32, 5.62, 25.34], [3.38, 2.4, 27.26], [1.22, 6.43, 27.32], [5.65, 3.23, 27.28], [-1.06, 5.64, 27.3], [2.36, 5.59, 29.25], [-2.11, 6.27, 29.38], [2.5, 3.14, 29.4], [0.08, 2.31, 29.27], [2.49, 3.03, 52.07], [0.28, 2.19, 52.07], [1.41, 6.24, 50.2], [3.66, 2.19, 50.2], [2.51, 3.02, 48.31], [0.26, 2.19, 48.31], [1.42, 6.23, 46.42], [3.65, 2.19, 46.42], [2.51, 3.01, 44.52], [0.26, 2.19, 44.52], [1.42, 6.23, 42.61], [3.65, 2.19, 42.61], [2.51, 3.01, 40.71], [0.26, 2.19, 40.71], [1.42, 6.23, 38.81], [3.65, 2.19, 38.81], [2.51, 3.01, 36.91], [0.26, 2.19, 36.91], [1.42, 6.23, 35.01], [3.66, 2.19, 35.02], [2.51, 3.02, 33.14], [0.27, 2.17, 33.1], [1.33, 6.23, 31.28], [3.65, 2.19, 31.27], [3.17, 2.55, 53.31], [-0.4, 2.67, 53.31], [-1.99, 6.25, 52.07], [2.58, 5.4, 52.07], [-0.89, 3.02, 50.2], [-0.83, 5.41, 50.2], [-1.98, 6.23, 48.31], [2.56, 5.41, 48.31], [-0.89, 3.01, 46.42], [-0.83, 5.41, 46.42], [-1.98, 6.23, 44.52], [2.56, 5.41, 44.52], [-0.89, 3.01, 42.61], [-0.83, 5.41, 42.61], [-1.98, 6.23, 40.71], [2.56, 5.41, 40.71], [-0.89, 3.01, 38.81], [-0.83, 5.41, 38.81], [-1.98, 6.23, 36.91], [2.56, 5.41, 36.91], [-0.88, 3.02, 35.0], [-0.83, 5.41, 35.02], [-1.95, 6.21, 33.11], [2.58, 5.42, 33.11], [-0.93, 3.13, 31.29], [-0.92, 5.49, 31.13], [-1.32, 5.77, 53.31], [1.91, 5.88, 53.31]], "relaxed_positions_A": [[-1.15, 5.7, 7.51], [5.3, 3.41, 8.11], [3.08, 0.39, 8.09], [3.39, 2.47, 7.17], [0.1, 2.42, 9.52], [2.5, 3.03, 9.31], [6.72, 0.0, 9.51], [2.31, 5.52, 9.52], [3.44, 2.4, 11.45], [1.21, 6.42, 11.46], [-1.07, 3.23, 11.48], [-1.07, 5.65, 11.5], [2.34, 5.64, 13.44], [6.79, 0.0, 13.46], [2.3, 3.22, 13.46], [0.02, 2.4, 13.47], [-1.07, 5.61, 15.42], [5.7, 3.22, 15.43], [3.4, 0.0, 15.43], [3.43, 2.42, 15.45], [0.04, 2.42, 17.4], [2.3, 3.22, 17.41], [6.79, 0.0, 17.41], [2.33, 5.61, 17.43], [3.42, 2.4, 19.37], [3.4, 0.0, 19.39], [5.7, 3.22, 19.39], [-1.05, 5.64, 19.41], [2.34, 5.64, 21.35], [6.79, 0.0, 21.37], [2.3, 3.22, 21.37], [0.02, 2.4, 21.38], [-1.07, 5.61, 23.33], [5.7, 3.22, 23.35], [3.4, 0.0, 23.35], [3.43, 2.42, 23.36], [0.03, 2.42, 25.33], [2.29, 3.22, 25.31], [4.6, 6.42, 25.31], [2.32, 5.61, 25.34], [3.39, 2.39, 27.27], [1.21, 6.42, 27.32], [5.66, 3.23, 27.3], [-1.06, 5.64, 27.3], [2.36, 5.59, 29.25], [-2.1, 6.27, 29.38], [2.49, 3.15, 29.4], [0.09, 2.3, 29.27], [2.49, 3.04, 52.09], [0.27, 2.2, 52.09], [1.41, 6.24, 50.22], [3.66, 2.2, 50.22], [2.51, 3.02, 48.33], [0.26, 2.2, 48.33], [1.42, 6.24, 46.44], [3.65, 2.2, 46.44], [2.51, 3.02, 44.54], [0.26, 2.2, 44.54], [1.42, 6.24, 42.63], [3.65, 2.2, 42.63], [2.51, 3.02, 40.73], [0.26, 2.2, 40.73], [1.42, 6.24, 38.83], [3.65, 2.2, 38.83], [2.51, 3.02, 36.93], [0.26, 2.2, 36.93], [1.42, 6.23, 35.02], [3.66, 2.2, 35.03], [2.5, 3.03, 33.15], [0.27, 2.18, 33.11], [1.32, 6.24, 31.29], [3.65, 2.19, 31.27], [3.16, 2.56, 53.33], [-0.4, 2.68, 53.33], [-1.99, 6.26, 52.09], [2.58, 5.41, 52.09], [-0.89, 3.03, 50.22], [-0.83, 5.42, 50.22], [-1.98, 6.24, 48.33], [2.56, 5.42, 48.33], [-0.89, 3.02, 46.44], [-0.83, 5.42, 46.44], [-1.98, 6.24, 44.54], [2.56, 5.42, 44.54], [-0.89, 3.02, 42.63], [-0.83, 5.42, 42.63], [-1.98, 6.24, 40.73], [2.56, 5.42, 40.73], [-0.89, 3.02, 38.83], [-0.83, 5.42, 38.83], [-1.98, 6.24, 36.93], [2.56, 5.42, 36.93], [-0.88, 3.02, 35.01], [-0.84, 5.42, 35.03], [-1.95, 6.21, 33.12], [2.59, 5.42, 33.11], [-0.94, 3.13, 31.3], [-0.92, 5.5, 31.13], [-1.32, 5.78, 53.33], [1.91, 5.89, 53.33]], "largest_force_eV_per_A": 0.017}, "notes_on_the_results": {"warnings": ["Alone, the slab of Si has states deep in its gap, as a face that isn't fully reconstructed does. Its bare levels, the dipole and the work may therefore be far from a real surface's, and so may the line-up where the crystals hardly bond."]}, "run_times": ["structure search with the learned potential PET-MAD and D3 (100 atoms): 264 s on 16 vCPUs (AMD EPYC).", "r²SCAN+rVV10 potentials and edges of a bulk crystal in our DFT code, 2 runs (2 to 8 atoms): 5 to 7 s each on 16 vCPUs (AMD EPYC, Intel Xeon).", "HSE06 band edges of a bulk crystal in our DFT code, 2 runs (2 to 8 atoms): 6 to 14 s each on 16 vCPUs (AMD EPYC, Intel Xeon).", "r²SCAN+rVV10 relaxation of a slab in our DFT code, 3 runs (48 to 100 atoms): 45 to 347 s each on 16 vCPUs (AMD EPYC).", "r²SCAN+rVV10 single point of a slab in our DFT code, 3 runs (48 to 100 atoms): 16 to 277 s each on 16 vCPUs (AMD EPYC)."]}